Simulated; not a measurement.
{"reaction": "Ti(N(CH3)2)2Cl2 + Si2H6 → Ti(N(CH3)2)2(SiH3)Cl + SiH3Cl", "what": "Silylation in the gas: Cl on Ti changes places with SiH3 on the Si of Si2H6.", "about": "One reaction of two uncharged molecules in the gas. The first is a precursor for atomic layer or chemical vapour deposition, a fragment of one or the product of its earlier exchanges, and the other a co-reactant, etchant, by-product or radical that it may meet. Such reactions run where doses overlap, and are only analogues of those on a surface. The reaction was listed by rule, so the same pair may react faster in another way, and its molecules may never have been made. Each is taken as a monomer, though some, such as BH3 and many of Al's, dimerise. Formulas show which atoms are joined, and no multiple bonds.", "method": {"program": "PySCF 2.15.1, in Gaussian basis sets with density fitting. Elements beyond Kr have scalar-relativistic core potentials, and lighter ones no relativity.", "search": "The learned potential OrbMol-v2 searched each molecule's shapes, conformers and spins. It sought the path from random guesses with the bonds half made, and by drawing the free molecules together, and followed each saddle down on both sides. Isomers of one complex are taken to interconvert freely.", "structures": "The lowest few forms of each molecule and the lowest path's saddles were relaxed in ωB97X-D3(BJ), in def2-TZVP with def2-SVP on C and H. So were that path's intermediates, and the reactants' complex and the deepest one where the potential binds them by over 34 kJ/mol, in one whole spin. That functional also gave the harmonic vibrations (by finite differences), the dipoles, the Mayer bond orders and the Hirshfeld charges, whose free atoms are spherical, spin-restricted Hartree–Fock ones.", "energies": "Single points on those structures in def2-TZVPD, with no counterpoise correction. ωB97M-V is the main method, and each molecule has the spin that is lowest in it. Open shells are unrestricted, and so is a singlet saddle, pair's complex or molecule with a partly filled d shell, where ωB97X-D3(BJ) finds that lower. Those states were tested for stability only in that functional, from which the others start. The d⁰ molecules of Cr, Ru and Os were tested too, unless a doubt says otherwise, but are taken as open shells only where all four functionals prefer that by 8 kJ/mol or more, since exact exchange favours it. Other singlet molecules are restricted and untested. r²SCAN has no exact exchange, and usually puts barriers too low. Spin–orbit coupling is left out, but for the levels of free O, OH and halogen atoms, which are from separate first-order PBE0 runs in our DFT code.", "thermal_terms": "Ideal gases at 1 bar, of rigid rotors with unscaled harmonic vibrations, each in one conformer. The entropy of modes under about 100 cm⁻¹ is damped by Grimme's formula. All the methods share these terms.", "rates": "Transition-state theory from the free reactants over each saddle, with Eckart's tunnelling. That is in series with their meeting, as hard spheres 5 Å across, and with the products' parting, by detailed balance with such a meeting (or for a single product, with its falling apart at kT/h). They're forward rates, in the limit of high pressure, with any complex in a steady state. An error of 10 kJ/mol changes one eightfold at 300 °C. The shared entropies' error can be tenfold too, and isn't in the spread."}, "known_errors": ["Against measurements on small molecules, ωB97M-V missed three of our five marks. Its reaction enthalpies are off by 7 kJ/mol on average (8%) in 27 cases with no transition metal, which passed, and by 20 (24%) in 14 with one, which missed. Its 16 rates of abstraction are off threefold on average, which passed. Its 12 other rates are off twentyfold, and their changes between like cases by 106%, which missed. The worst are its only two of transition metals: Ti(NMe2)4 with NH3 is ten million times too slow, for no known reason, and Fe(CO)4 with H2, which changes spin, 20,000 times too fast. Its 20 activation energies are off by 7 kJ/mol (42%), which missed. In that order CCSD(T), which lacks that Ti case, is off by 6%, 16%, elevenfold, eightfold and 21%. Four more cases have no calculated rate. Nearly all the rates are of silanes and germanes, and none is of Mo, W, Ru, Rh or Ir, nor of an exchange between centres, a silylation, an addition to an oxo or a transfer of O.", "In 47 random cases with a rate, most of them small, a separate search from other random starts gave one over ten times higher in 1 (2%), by 300,000 times, and over ten times lower in 2.", "DFT refines only the potential's lowest saddle for a stage, unless that fails. "], "molecules": {"Ti(N(CH3)2)2Cl2": {"spin": "singlet", "reacting_bonds": ["Ti–Cl 2.23 Å, order 1.03"], "dipole_D": 4.69, "symmetry_number": 1}, "Si2H6": {"spin": "singlet", "reacting_bonds": ["Si–Si 2.33 Å, order 0.95"], "charges_e": ["Si +0.20"], "dipole_D": 0.0, "symmetry_number": 6}, "Ti(N(CH3)2)2(SiH3)Cl": {"spin": "singlet", "reacting_bonds": ["Ti–Si 2.53 Å, order 0.92"], "dipole_D": 4.27, "symmetry_number": 1}, "SiH3Cl": {"spin": "singlet", "reacting_bonds": ["Si–Cl 2.05 Å, order 1.13"], "charges_e": ["Si +0.34"], "dipole_D": 1.34, "symmetry_number": 3}}, "reaction_enthalpy_at_298_K_kJ_mol": {"ωB97M-V": 82.6, "PW6B95-D3(BJ)": 89.5, "PBE0-D3(BJ)": 91.8, "r²SCAN-D4": 100.0, "range": "17.4 kJ/mol, 19% of their mean size", "signs": "agree"}, "of_which_zero_point_kJ_mol": 0.6, "reaction_entropy_at_298_K_J_mol_K": 4.6, "ωB97M-V_reaction_free_energy_at_1_bar_kJ_mol": {"100 °C": 81.2, "200 °C": 81.3, "300 °C": 81.5, "400 °C": 81.8}, "paths": [{"whole_spin": "singlet", "tries": 208, "path": "The lowest found. A lower one may exist.", "stages": [{"saddle_between": "the reactants' complex and the products' complex, by descents on the potential, whose saddle is like this one", "imaginary_mode_cm-1": "150i", "enthalpy_over_the_free_reactants_at_298_K_kJ_mol": {"ωB97M-V": 159.7, "PW6B95-D3(BJ)": 143.1, "PBE0-D3(BJ)": 150.8, "r²SCAN-D4": 162.7, "range": "19.6 kJ/mol, 13% of their mean size", "signs": "agree"}, "of_which_zero_point_kJ_mol": 12.4, "entropy_at_298_K_J_mol_K": -207.2, "parting": ["Ti–Cl 2.50 Å, order 0.54", "Si–Si 2.73 Å, order 0.39"], "forming": ["Ti–Si 2.63 Å, order 0.65", "Si–Cl 2.28 Å, order 0.67"], "other_bonds_between_the_two": ["Ti–Si 2.89 Å, order 0.24", "N–Si 2.65 Å, order 0.15"], "charge_on_the_first_reactants_atoms_e": 0.11, "structure_Å": "Ti 0.00 0.00 0.00; C 2.18 0.58 1.65; H 2.55 1.58 1.94; H 1.35 0.31 2.33; H 2.98 -0.16 1.81; N 1.75 0.57 0.26; C 2.78 1.04 -0.64; H 3.70 0.44 -0.52; H 3.03 2.10 -0.44; H 2.46 0.96 -1.69; C 0.22 0.46 -2.95; H 1.02 -0.12 -3.44; H -0.57 0.66 -3.69; H 0.63 1.43 -2.63; N -0.32 -0.26 -1.81; C -0.97 -1.51 -2.19; H -0.25 -2.19 -2.68; H -1.81 -1.31 -2.89; H -1.38 -2.02 -1.31; Cl 0.09 -1.95 1.18; Cl -2.43 -0.05 0.56; Si -0.25 2.60 0.34; H 0.26 2.59 1.74; H -1.41 3.53 0.38; H 0.77 3.22 -0.55; Si -2.23 1.45 -1.15; H -2.87 0.52 -2.12; H -3.25 2.33 -0.57; H -1.42 2.36 -2.03"}]}], "rates": {"°C": [100, 200, 300, 400], "log10_rate_constant_cm3_per_molecule_and_s": {"ωB97M-V": [-39.5, -34.6, -31.3, -29.0], "PW6B95-D3(BJ)": [-37.2, -32.8, -29.8, -27.7], "PBE0-D3(BJ)": [-38.3, -33.6, -30.5, -28.3], "r²SCAN-D4": [-40.0, -34.9, -31.6, -29.2], "range": [2.8, 2.1, 1.8, 1.5]}, "ωB97M-V_log10_chance_per_collision": [-30.0, -25.1, -21.9, -19.6], "ωB97M-V_limited_at_300_°C_by": "a saddle", "ωB97M-V_tunnelling_factor_at_the_highest_saddle": [1.0, 1.0, 1.0, 1.0]}, "run_times": ["search over shapes, conformers and spins, with the learned potential OrbMol-v2, 4 runs (5 to 24 atoms): 12 to 96 s each on 4 vCPUs (AMD EPYC, Intel Xeon).", "ωB97X-D3(BJ) relaxations and vibrations, and single points in four functionals, in PySCF (21 atoms): 2,539 s on 8 vCPUs (AMD EPYC).", "ωB97X-D3(BJ) relaxations and vibrations, and single points in four functionals, in PySCF, 2 runs (5 to 8 atoms): 37 to 60 s each on 4 vCPUs (AMD EPYC).", "ωB97X-D3(BJ) relaxations and vibrations, and single points in four functionals, in PySCF (24 atoms): 1,375 s on 16 vCPUs (Intel Xeon).", "search for a reaction's path, with the learned potential OrbMol-v2, 2 runs (29 atoms): 1,388 to 2,272 s each on 16 vCPUs (AMD EPYC).", "ωB97X-D3(BJ) saddle search and vibrations, and single points in four functionals, in PySCF (29 atoms): 4,716 s on 16 vCPUs (AMD EPYC)."]}